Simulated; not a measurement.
{"material": "amorphous Si₄₇Mg₃₁Y₂₂ oxide", "family": "silicate, aluminate and oxynitride glasses", "design": {"Al": 0, "Mg": 31, "Sr": 0, "La": 0, "Y": 22, "Sc": 0, "Ta": 0, "Ti": 0, "nitrogen": 0}, "nominal_atomic_percent": {"Si": 18.22, "Mg": 12.02, "Y": 8.53, "O": 61.24}, "method": "One small cell of this glass, which a learned potential quenched from the melt. r²SCAN in the DFT code relaxed the atoms without spin, in a cell whose volume the potential had set, and HSE06 was run on the result. A gap lies between a cell's highest filled and lowest empty levels at Γ, so tail and defect states count. The formation energy is from the elements' crystals and O₂ and N₂ molecules, with no correction. The quench is many orders of magnitude faster than any real melt's, and the glass has no hydrogen or pores, so a deposited film may be denser or lighter. This composition may crystallise or unmix when it is really melted.", "check_against_measurements": "None of these values has been checked against measurements.", "atoms_in_the_cell": {"Mg": 10, "O": 49, "Si": 15, "Y": 6}, "shows_crystalline_order": false, "formation_energy_ev_per_atom": -3.13, "r2scan_gap_ev": 4.543, "hse06_gap_ev": 5.634, "relaxation": {"converged": true, "steps": 5, "energy_change_ev": -0.079, "largest_force_left_ev_per_angstrom": 0.062}, "structure_from_the_learned_potential": {"cubic_cell_side_angstrom": 10.096, "positions_angstrom": {"Mg": [[8.198, 4.678, 3.952], [8.955, 7.336, 8.993], [4.005, 4.311, 9.756], [7.416, 0.195, 2.076], [0.174, 9.555, 3.658], [0.914, 3.295, 9.156], [8.091, 7.151, 5.87], [0.92, 6.604, 3.878], [3.602, 7.49, 8.201], [7.509, 0.236, 7.54]], "O": [[0.409, 4.676, 2.51], [8.248, 5.654, 2.021], [9.535, 7.72, 3.144], [6.194, 1.031, 8.874], [4.307, 4.656, 6.094], [1.239, 8.368, 4.885], [2.729, 3.818, 8.224], [8.64, 0.853, 0.582], [7.227, 6.488, 9.177], [9.671, 5.601, 5.045], [0.075, 6.37, 0.341], [0.884, 0.884, 9.35], [2.069, 2.631, 0.62], [9.354, 3.905, 0.168], [4.967, 8.758, 8.834], [1.947, 7.307, 2.004], [2.972, 5.001, 1.182], [6.62, 1.213, 5.803], [4.31, 2.497, 2.841], [0.267, 1.639, 6.119], [8.301, 3.389, 5.524], [7.427, 8.178, 1.648], [6.451, 4.048, 8.147], [6.879, 2.122, 2.01], [8.479, 2.011, 7.877], [2.609, 0.255, 5.948], [1.571, 1.328, 3.79], [3.515, 7.742, 6.335], [2.88, 5.632, 3.715], [7.589, 9.027, 5.961], [2.224, 7.599, 9.467], [10.061, 3.984, 7.329], [6.446, 6.173, 6.582], [3.717, 8.655, 4.096], [6.225, 4.077, 3.727], [1.801, 5.477, 6.422], [0.199, 8.861, 0.645], [3.589, 0.954, 9.32], [5.34, 9.851, 0.967], [8.867, 9.281, 8.639], [6.119, 9.807, 3.661], [9.5, 6.621, 7.317], [2.451, 2.972, 5.629], [8.539, 0.311, 3.854], [4.777, 5.99, 8.846], [7.207, 6.755, 4.055], [5.588, 3.919, 0.897], [4.662, 6.859, 2.238], [2.442, 0.101, 1.436]], "Si": [[7.225, 0.045, 4.804], [9.233, 2.695, 6.648], [8.082, 7.202, 2.738], [9.602, 5.082, 1.239], [5.742, 3.212, 2.387], [9.651, 10.07, 9.812], [6.254, 5.676, 8.134], [1.72, 1.518, 5.397], [2.267, 1.069, 0.188], [0.176, 5.454, 6.552], [2.856, 4.226, 6.656], [1.215, 7.599, 0.566], [5.004, 0.146, 9.494], [2.719, 8.782, 5.378], [3.188, 6.208, 2.206]], "Y": [[5.738, 7.51, 0.45], [2.225, 3.382, 2.711], [7.4, 2.689, 9.886], [6.137, 3.312, 5.991], [4.862, 6.606, 4.76], [4.152, 0.207, 2.811]]}}, "structure_relaxed_by_dft": {"cubic_cell_side_angstrom": 10.096, "positions_angstrom": {"Mg": [[8.152, 4.677, 3.981], [8.964, 7.33, 8.99], [4.012, 4.327, 9.767], [7.424, 0.213, 2.074], [0.174, 9.547, 3.666], [0.911, 3.291, 9.158], [8.093, 7.156, 5.863], [0.934, 6.592, 3.878], [3.597, 7.52, 8.222], [7.508, 0.238, 7.531]], "O": [[0.458, 4.694, 2.504], [8.259, 5.627, 2.035], [9.529, 7.703, 3.169], [6.18, 1.061, 8.844], [4.29, 4.649, 6.1], [1.236, 8.358, 4.889], [2.727, 3.82, 8.231], [8.644, 0.866, 0.578], [7.227, 6.496, 9.153], [9.66, 5.599, 5.041], [0.077, 6.387, 0.352], [0.885, 0.862, 9.348], [2.06, 2.619, 0.601], [9.374, 3.919, 0.171], [4.985, 8.776, 8.806], [1.935, 7.294, 2.026], [2.994, 4.999, 1.2], [6.638, 1.205, 5.784], [4.311, 2.469, 2.818], [0.238, 1.632, 6.111], [8.282, 3.39, 5.534], [7.452, 8.169, 1.644], [6.444, 4.063, 8.13], [6.892, 2.132, 2.001], [8.482, 2.008, 7.885], [2.592, 0.25, 5.952], [1.544, 1.334, 3.804], [3.484, 7.738, 6.357], [2.905, 5.654, 3.724], [7.616, 9.028, 5.947], [2.218, 7.629, 9.491], [10.071, 3.977, 7.321], [6.423, 6.203, 6.58], [3.717, 8.639, 4.121], [6.207, 4.059, 3.729], [1.791, 5.477, 6.417], [0.187, 8.873, 0.662], [3.586, 0.947, 9.319], [5.38, 9.862, 0.937], [8.848, 9.272, 8.649], [6.151, 9.817, 3.651], [9.502, 6.619, 7.313], [2.428, 2.959, 5.651], [8.56, 0.318, 3.848], [4.773, 6.004, 8.852], [7.202, 6.739, 4.049], [5.578, 3.902, 0.889], [4.652, 6.889, 2.204], [2.458, 0.105, 1.438]], "Si": [[7.253, 0.037, 4.793], [9.223, 2.699, 6.653], [8.085, 7.182, 2.739], [9.626, 5.091, 1.247], [5.738, 3.199, 2.377], [9.643, 10.066, 9.81], [6.239, 5.685, 8.126], [1.698, 1.51, 5.405], [2.266, 1.049, 0.183], [0.169, 5.454, 6.542], [2.838, 4.225, 6.659], [1.215, 7.616, 0.591], [5.008, 0.157, 9.472], [2.71, 8.776, 5.385], [3.194, 6.217, 2.215]], "Y": [[5.764, 7.546, 0.432], [2.236, 3.347, 2.689], [7.388, 2.692, 9.898], [6.122, 3.268, 5.999], [4.846, 6.613, 4.79], [4.192, 0.171, 2.791]]}}, "run_times": ["a learned potential's quench at 7 K/ps in LAMMPS, 4 melts to a run, 4 runs (400 atoms): 3,030 to 3,081 s each on 4 vCPUs (AMD EPYC).", "a learned potential's quench of 6 small cells in LAMMPS (80 atoms): 273 s on 4 vCPUs (AMD EPYC).", "r²SCAN relaxation, 6 runs (80 atoms): 16 to 39 s each on 16 vCPUs (AMD EPYC, Intel Xeon).", "r²SCAN single point, 6 runs (80 atoms): 5 to 9 s each on 16 vCPUs (AMD EPYC).", "HSE06 single point, 6 runs (80 atoms): 11 to 26 s each on 16 vCPUs (AMD EPYC, Intel Xeon)."]}